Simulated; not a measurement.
{"formula": "La2RhIn", "space_group": "Pnma", "property": "plasma frequency and Fermi velocity", "method": {"name": "r²SCAN", "program": "The DFT code and BoltzTraP2 26.3.1", "known_error": "In our tests on 28 metals, its plasma frequencies missed the measured ones by 13% in the median and were mostly too high, most of all in the magnets Fe and FeSn, at 1.7 and 2.6 times the measured."}, "notes": ["BoltzTraP2 interpolated the bands from 1448 irreducible k-points. The sums over the Fermi surface are at 300 K, without spin–orbit coupling. The plasma frequency is Drude's, unscreened. All electrons are taken to have one mean free path λ, which isn't calculated. Correlations that make electrons heavier are left out."], "values": {"plasma_frequency_eV": 2.67, "rms_fermi_velocity_1e5_m_per_s": 3.04, "resistivity_times_mean_free_path_1e-16_ohm_m2": 22.2, "lowest_plasma_frequency_eV": 2.47, "highest_plasma_frequency_eV": 3.01, "resistivity_times_mean_free_path_along_best_axis_1e-16_ohm_m2": 17.5, "resistivity_times_mean_free_path_along_worst_axis_1e-16_ohm_m2": 25.8}, "structure": {"cell": {"a": 7.7, "b": 7.647, "c": 7.739}, "sites": [["La", "8d", 0.1721, -0.0017, 0.1762], ["Rh", "4c", 0.13, 0.25, 0.867], ["In", "4c", 0.4962, 0.25, 0.9926]], "relaxed_in": "r²SCAN", "starting_structure": "a guess, made by putting other elements into another crystal's structure, and relaxing or resizing it with learned potentials"}, "ground_state": {"method": "r²SCAN", "program": "dft", "energy_above_hull_meV_per_atom": 5, "magnetic_order": "none"}, "notes_on_the_results": {"notes": ["The plasma frequency is 3.01 eV along b, 2.50 along a and 2.47 along c, with a root mean square of 2.67. On their own k-mesh, these sums have 0.84 states per eV and atom at the Fermi level.", "The resistivity times λ is 17.5 × 10⁻¹⁶ Ω m² along b, 25.7 along c and 25.8 along a, with a harmonic mean of 22.2."]}, "run_times": {"this_property": ["r²SCAN single point with band energies, 10 runs (16 atoms, 96 k-points): from 20 s (bands at 42 k-points) to 90 s (bands at 724 k-points) on 16 vCPUs, summing to 9.3 min.", "BoltzTraP2, band interpolation and Boltzmann transport, 5 runs (16 atoms, 9 bands): from 3 s (42 irreducible k-points) to 16 s (1,448 irreducible k-points) on 4 vCPUs (AMD EPYC), summing to 31 s.", "Together these used 2.5 vCPU-hours."]}}